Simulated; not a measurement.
{"series": "Ordered monolayers: R–SH → RS* + ½ H₂; bare Mo(110); 4.09 molecules per nm²", "what_changes": "the tail", "about": "These values are gathered from the members' own records, and the series may have further members that aren't given here. A pair of members is compared in the methods that have both. The methods disagree on it if two put it in opposite orders, each by more than any stated margin, and it's otherwise too close to tell if one is within that margin. Signs are counted likewise. A percentage is null where the mean size is within the margin. Agreement between methods doesn't show that they're right.", "quantities": [{"quantity": "the energy of the equation, per molecule, in eV", "methods_and_checks": ["Plane-wave PAW DFT in VASP 6.6.1, at 0 K with no vibrations. rev-vdW-DF2 relaxed the structures, and r²SCAN+rVV10, optB88-vdW and BEEF-vdW are single points on those. These calculations missed our marks against measured monolayers, as their changes of work function are off by 69 to 87%, mostly too negative, and their energies are unchecked. A second, harder search of 55 random layers found a packing over 0.1 eV lower for 3 of them, by up to 0.3 eV (16%). It moved their changes of work function, which depend strongly on the packing, by about 0.14 eV (12%) on average, and by up to 1.6 eV."], "members": [{"member": "R = ethyl", "rev-vdW-DF2": -2.59, "r²SCAN+rVV10": -2.75, "optB88-vdW": -2.57, "BEEF-vdW": -2.25}, {"member": "R = butyl", "rev-vdW-DF2": -2.75, "r²SCAN+rVV10": -2.93, "optB88-vdW": -2.78, "BEEF-vdW": -2.39}, {"member": "R = pentafluorophenyl", "rev-vdW-DF2": -2.68, "r²SCAN+rVV10": -2.97, "optB88-vdW": -2.82, "BEEF-vdW": -2.41}, {"member": "R = phenyl", "note": "This layer is overcrowded: in rev-vdW-DF2 that of 3.58 per nm², at -3.37 eV a molecule, is lower even per area. A ring has leant over, and binds the metal through its own carbons, so its values are unlike an upright layer's, which in BEEF-vdW is often the lower.", "rev-vdW-DF2": -2.82, "r²SCAN+rVV10": -3.0, "optB88-vdW": -2.78, "BEEF-vdW": -2.14}, {"member": "R = benzyl", "note": "This layer is overcrowded: in rev-vdW-DF2 that of 3.58 per nm², at -3.33 eV a molecule, is lower even per area.", "rev-vdW-DF2": -2.9, "r²SCAN+rVV10": -3.12, "optB88-vdW": -2.98, "BEEF-vdW": -2.45}, {"member": "R = octyl", "rev-vdW-DF2": -3.08, "r²SCAN+rVV10": -3.27, "optB88-vdW": -3.26, "BEEF-vdW": -2.67}, {"member": "R = 11-aminoundecyl", "rev-vdW-DF2": -3.45, "r²SCAN+rVV10": -3.66, "optB88-vdW": -3.76, "BEEF-vdW": -2.97}, {"member": "R = 11-hydroxyundecyl", "rev-vdW-DF2": -3.38, "r²SCAN+rVV10": -3.58, "optB88-vdW": -3.68, "BEEF-vdW": -2.93}, {"member": "R = undec-10-enyl", "rev-vdW-DF2": -3.33, "r²SCAN+rVV10": -3.53, "optB88-vdW": -3.59, "BEEF-vdW": -2.86}, {"member": "R = undecyl", "rev-vdW-DF2": -3.33, "r²SCAN+rVV10": -3.52, "optB88-vdW": -3.61, "BEEF-vdW": -2.87}, {"member": "R = 12,12,12-trifluorododecyl", "rev-vdW-DF2": -3.47, "r²SCAN+rVV10": -3.66, "optB88-vdW": -3.83, "BEEF-vdW": -3.01}, {"member": "R = biphenyl-4-yl", "rev-vdW-DF2": -3.1, "r²SCAN+rVV10": -3.33, "optB88-vdW": -3.29, "BEEF-vdW": -2.67}, {"member": "R = dodecyl", "rev-vdW-DF2": -3.43, "r²SCAN+rVV10": -3.62, "optB88-vdW": -3.74, "BEEF-vdW": -2.94}, {"member": "R = octadecyl", "rev-vdW-DF2": -3.95, "r²SCAN+rVV10": -4.13, "optB88-vdW": -4.47, "BEEF-vdW": -3.39}], "agreement": {"margin": 0.1, "all methods": {"on_each_member's_sign": {"agree": 14, "disagree": 0}, "on_each_pair's_order": {"agree": 70, "disagree": 2, "too_close_to_tell": 19}}, "r²SCAN+rVV10 against rev-vdW-DF2": {"on_each_member's_sign": {"agree": 14, "disagree": 0}, "on_each_pair's_order": {"agree": 74, "disagree": 0, "too_close_to_tell": 17}, "mean_difference": -0.201, "mean_absolute_difference_as_percent_of_the_mean_size": 6.3, "mean_absolute_difference_in_changes_between_members_as_percent_of_their_mean_size": 7.2}, "optB88-vdW against rev-vdW-DF2": {"on_each_member's_sign": {"agree": 14, "disagree": 0}, "on_each_pair's_order": {"agree": 74, "disagree": 0, "too_close_to_tell": 17}, "mean_difference": -0.207, "mean_absolute_difference_as_percent_of_the_mean_size": 6.8, "mean_absolute_difference_in_changes_between_members_as_percent_of_their_mean_size": 41.6}, "BEEF-vdW against rev-vdW-DF2": {"on_each_member's_sign": {"agree": 14, "disagree": 0}, "on_each_pair's_order": {"agree": 70, "disagree": 2, "too_close_to_tell": 19}, "mean_difference": 0.451, "mean_absolute_difference_as_percent_of_the_mean_size": 14.3, "mean_absolute_difference_in_changes_between_members_as_percent_of_their_mean_size": 23.9}}}, {"quantity": "the change of work function, in eV", "methods_and_checks": ["Plane-wave PAW DFT in VASP 6.6.1, at 0 K with no vibrations. rev-vdW-DF2 relaxed the structures, and r²SCAN+rVV10, optB88-vdW and BEEF-vdW are single points on those. These calculations missed our marks against measured monolayers, as their changes of work function are off by 69 to 87%, mostly too negative, and their energies are unchecked. A second, harder search of 55 random layers found a packing over 0.1 eV lower for 3 of them, by up to 0.3 eV (16%). It moved their changes of work function, which depend strongly on the packing, by about 0.14 eV (12%) on average, and by up to 1.6 eV."], "members": [{"member": "R = ethyl", "rev-vdW-DF2": -1.89, "r²SCAN+rVV10": -1.99, "optB88-vdW": -1.86, "BEEF-vdW": -1.7}, {"member": "R = butyl", "rev-vdW-DF2": -1.94, "r²SCAN+rVV10": -2.01, "optB88-vdW": -1.9, "BEEF-vdW": -1.78}, {"member": "R = pentafluorophenyl", "rev-vdW-DF2": 0.21, "r²SCAN+rVV10": 0.1, "optB88-vdW": 0.28, "BEEF-vdW": 0.42}, {"member": "R = phenyl", "note": "This layer is overcrowded: in rev-vdW-DF2 that of 3.58 per nm², at -3.37 eV a molecule, is lower even per area. A ring has leant over, and binds the metal through its own carbons, so its values are unlike an upright layer's, which in BEEF-vdW is often the lower.", "rev-vdW-DF2": -1.6, "r²SCAN+rVV10": -1.69, "optB88-vdW": -1.55, "BEEF-vdW": -1.42}, {"member": "R = benzyl", "note": "This layer is overcrowded: in rev-vdW-DF2 that of 3.58 per nm², at -3.33 eV a molecule, is lower even per area.", "rev-vdW-DF2": -1.47, "r²SCAN+rVV10": -1.52, "optB88-vdW": -1.43, "BEEF-vdW": -1.32}, {"member": "R = octyl", "rev-vdW-DF2": -1.96, "r²SCAN+rVV10": -2.03, "optB88-vdW": -1.92, "BEEF-vdW": -1.8}, {"member": "R = 11-aminoundecyl", "rev-vdW-DF2": -2.45, "r²SCAN+rVV10": -2.52, "optB88-vdW": -2.42, "BEEF-vdW": -2.28}, {"member": "R = 11-hydroxyundecyl", "rev-vdW-DF2": -3.1, "r²SCAN+rVV10": -3.17, "optB88-vdW": -3.05, "BEEF-vdW": -2.92}, {"member": "R = undec-10-enyl", "rev-vdW-DF2": -1.68, "r²SCAN+rVV10": -1.74, "optB88-vdW": -1.65, "BEEF-vdW": -1.53}, {"member": "R = undecyl", "rev-vdW-DF2": -1.85, "r²SCAN+rVV10": -1.93, "optB88-vdW": -1.83, "BEEF-vdW": -1.7}, {"member": "R = 12,12,12-trifluorododecyl", "rev-vdW-DF2": -0.62, "r²SCAN+rVV10": -0.68, "optB88-vdW": -0.58, "BEEF-vdW": -0.46}, {"member": "R = biphenyl-4-yl", "rev-vdW-DF2": -1.56, "r²SCAN+rVV10": -1.63, "optB88-vdW": -1.52, "BEEF-vdW": -1.39}, {"member": "R = dodecyl", "rev-vdW-DF2": -1.94, "r²SCAN+rVV10": -2.0, "optB88-vdW": -1.9, "BEEF-vdW": -1.79}, {"member": "R = octadecyl", "rev-vdW-DF2": -1.96, "r²SCAN+rVV10": -2.03, "optB88-vdW": -1.93, "BEEF-vdW": -1.81}], "agreement": {"margin": 0.3, "all methods": {"on_each_member's_sign": {"agree": 13, "disagree": 0, "too_close_to_tell": 1}, "on_each_pair's_order": {"agree": 61, "disagree": 0, "too_close_to_tell": 30}}, "r²SCAN+rVV10 against rev-vdW-DF2": {"on_each_member's_sign": {"agree": 13, "disagree": 0, "too_close_to_tell": 1}, "on_each_pair's_order": {"agree": 61, "disagree": 0, "too_close_to_tell": 30}, "mean_difference": -0.0736, "mean_absolute_difference_as_percent_of_the_mean_size": 4.3, "mean_absolute_difference_in_changes_between_members_as_percent_of_their_mean_size": 2.2}, "optB88-vdW against rev-vdW-DF2": {"on_each_member's_sign": {"agree": 13, "disagree": 0, "too_close_to_tell": 1}, "on_each_pair's_order": {"agree": 61, "disagree": 0, "too_close_to_tell": 30}, "mean_difference": 0.0393, "mean_absolute_difference_as_percent_of_the_mean_size": 2.3, "mean_absolute_difference_in_changes_between_members_as_percent_of_their_mean_size": 1.6}, "BEEF-vdW against rev-vdW-DF2": {"on_each_member's_sign": {"agree": 13, "disagree": 0, "too_close_to_tell": 1}, "on_each_pair's_order": {"agree": 61, "disagree": 0, "too_close_to_tell": 30}, "mean_difference": 0.166, "mean_absolute_difference_as_percent_of_the_mean_size": 9.6, "mean_absolute_difference_in_changes_between_members_as_percent_of_their_mean_size": 2.5}}}]}